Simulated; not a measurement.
{"formula": "La7Pt2Te2", "space_group": "Imm2", "property": "Bader charges", "method": {"name": "r²SCAN, with Bader's analysis of the density", "program": "our DFT code", "known_error": "In our tests on over 100 crystals, our DFT code's and VASP's mean charges of an element differed by 0.01 e in the median, and by about 0.3 e at most, in perchlorates, where our DFT code's match a calculation with all the electrons."}, "notes": ["Sites are numbered by element in the order of the structure's list, and are given only where an element's atoms differ by 0.05 e or more.", "A Bader charge is not an oxidation state: in a salt it's usually smaller, and in an alloy it also counts how the atoms share the space.", "Our own script averages the atoms' charges, and gives any maximum of the density on a bond between two like atoms of a non-metal or metalloid to those atoms.", "Electrons between the atoms, as in an electride, count as an atom's unless the density has a maximum there.", "The values leave out spin–orbit coupling.", "The remaining notes are on the crystal's structure and ground state.", "r²SCAN can give a metal moments that are too large, or that the real one lacks, and can choose the wrong order."], "structure": {"cell": {"a": 4.136, "b": 16.721, "c": 10.245}, "sites": [["La", "2a", 0, 0, 0], ["La", "4d", 0, 0.1283, 0.4147], ["La", "4d", 0, 0.3157, 0.6125], ["La", "4d", 0, 0.3524, 0.2582], ["Pt", "4d", 0, 0.2406, 0.9231], ["Te", "2a", 0, 0, 0.6698], ["Te", "2b", 0, 0.5, 0.757]], "relaxed_in": "r²SCAN", "starting_structure": "a guess, made by putting other elements into another crystal's structure, and relaxing or resizing it with learned potentials"}, "values": {"mean_charges_e": {"La": 1.07, "Pt": -2.28, "Te": -1.46}, "charges_of_unlike_sites_e": {"La1": 0.8, "La2": 1.27, "La3": 0.91, "La4": 1.17}, "mean_basin_volumes_Å3": {"La": 28.5, "Pt": 35.9, "Te": 41.6}}, "ground_state": {"method": "r²SCAN", "program": "our DFT code", "energy_above_hull_meV_per_atom": 54, "magnetic_order": "ferrimagnetic", "kind_of_order_is_decided_in_this_method": false}, "run_times": {"this_property": ["Our DFT code, r²SCAN single point with Bader charges (11 atoms, 288 k-points, spin-polarised): 8.8 min on 16 vCPUs (AMD EPYC)."]}}